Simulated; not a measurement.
{"property": "nucleation of a metal on a surface: a small cluster, flat against heaped", "metal": "Sb", "atoms": 4, "substrate": "bare Si(100), with buckled dimers (p(2×2))", "series": ["Sb clusters on bare Si(100), with buckled dimers (p(2×2)), by the number of atoms", "Clusters of 4 atoms on bare Si(100), with buckled dimers (p(2×2)), by the metal", "Clusters of 4 Sb atoms, by the substrate"], "slab": "The slab was cut from the bulk crystal, with 7 atomic layers and an H-capped back. The lowest 2 layers and their H are held. Its cell has 72 atoms. The p(2×2) buckling stands in for the real face's closely related c(4×2).", "method": "Plane-wave PAW DFT, with a dipole correction, a 2×2 k-mesh shifted off Γ and 0.03 eV of Gaussian smearing, from which the energies are extrapolated to none. r²SCAN+rVV10 (cutoff 510 eV) chose the structures. PBEsol (510 eV) and rev-vdW-DF2 (510 eV) relaxed those again wherever they give a value, with no wider search. All are on r²SCAN+rVV10's lattice. HSE06+D3(BJ) (510 eV) gives single points on r²SCAN+rVV10's structures. In the DFT code each final energy had a search for lower electronic states with collinear spins, which doesn't try every magnetic order. There is no spin–orbit, zero-point or thermal term, and no vibrations were calculated. The free atom is in each method's lowest state, which needn't be the real atom's.", "search": "The learned potentials PET-MAD-S v1.6.0 and PET-OMat-S v1.0.0 (with D3) and a third one relaxed 450 random, grown and altered starts, and any that split or came within 4.3 Å of its periodic image was dropped. r²SCAN+rVV10 at 450 eV on a 1×1 k-mesh shifted off Γ began to relax 13 of their low structures, and went on with 2, of which 2 had the full settings. A potential also chose some of the relaxations' steps, but every structure here ends on DFT's own forces (at most 0.06 eV/Å, or 0.08 in the other relaxed methods). In PBEsol and rev-vdW-DF2 the lone adatom is a lower one, at another site or spin than the one that is printed, from a separate search for its diffusion in the same cell. The clusters had no such search, so that is left out of the agreement on the binding's sign.", "definitions": "A cluster is heaped if an atom sits on top of others, or stands over 1.2 Å above one and clearly further from the slab, so an upright one counts. Any other is called flat, and can be tilted, puckered or even three-dimensional. Either may be a saddle. One under which a bond of the slab has parted counts apart, as reacted. Reactions, alloying and defects weren't searched for. But for their difference, the energies are of the lower of flat and heaped, and a positive binding is a gain.", "known_errors": "This method missed our own marks against measurements. In r²SCAN+rVV10, dimers' binding on metals had a median error of 47% (0.09 eV; always guessing the measured median gives 34%), too strong in 6 of 14, with the right sign in 10 of 11 changes over 0.1 eV. Lone atoms' binding, nearly all on metals, had a median error of 26% (0.53 eV; always guessing the measured median gives 15%), too strong in 21 of 26, with the right sign in 48 of 62 changes over 0.1 eV. Whether the flat cluster of six is the lower gave the observed wetting in 50 of 59 pairs, and wrongly said 'wets' in 9 and 'does not wet' in 0, while guessing that metals alone are wetted gets 50. No nitride, silica or passivated face was among these. A search of twice the effort from another seed, on 25 random pairs of this sort, ended over 0.1 eV lower for 8 of 129 structures and as much higher for 1 (by at most 1.2 eV, or 11% of that one's binding against free atoms). It found 6 forms that the first hadn't, and missed 3. With a denser mesh (and a metal one layer thicker) or a wider sheet, the binding per atom of 12 clusters of four against free atoms moved by at most 0.09 eV (2%). Heaped less flat moved by at most 0.11 eV (10% of its mean size), but for one case whose new search missed the lowest heap, by 2.0 eV.", "doubts": ["Some of these results are doubtful; see the notes after them."], "energies_eV": {"heaped less flat, for the whole cluster (positive if flat is lower)": {"r²SCAN+rVV10": 0.75, "PBEsol": 0.71, "rev-vdW-DF2": 0.55, "HSE06+D3(BJ)": 0.65}, "binding per atom, against lone adatoms": {"r²SCAN+rVV10": 0.56, "PBEsol": 0.48, "rev-vdW-DF2": 0.6, "HSE06+D3(BJ)": 0.64}, "binding of the last atom, against a lone adatom": {"r²SCAN+rVV10": 1.25, "PBEsol": 1.24, "rev-vdW-DF2": 1.24}, "binding per atom, against free atoms": {"r²SCAN+rVV10": 3.55, "PBEsol": 3.75, "rev-vdW-DF2": 3.57, "HSE06+D3(BJ)": 3.67}, "binding against two clusters, of 2 and 2 atoms": {"r²SCAN+rVV10": -0.8, "PBEsol": -0.78, "rev-vdW-DF2": -0.63, "HSE06+D3(BJ)": -0.62}}, "agreement_on_the_sign": {"heaped less flat, for the whole cluster (positive if flat is lower)": "all 4 methods agree", "binding per atom, against lone adatoms": "all 2 methods agree"}, "structures_in_r²SCAN+rVV10": {"surface_cell_ang": [[10.87, 0.0], [0.0, 10.87]], "flat": {"shape": "planar", "raised_atoms": 0, "distances_between_neighbours_ang": [2.87, 2.92, 2.92], "each_atom's_nearest_in_the_slab_ang": ["Si 2.62", "Si 2.59, Si 2.67", "Si 2.62", "Si 2.61, Si 2.65"], "heights_over_the_clean_slab's_highest_atom_but_H_ang": [2.21, 1.96, 2.21, 1.96], "largest_move_of_a_slab_atom_but_H_ang": 0.48, "bader_charge_e": 0.01, "atoms'_Hirshfeld_moments_muB": [0.0, 0.0, 0.0, 0.0], "moment_of_the_cell_muB": 0.0, "highest_filled_and_lowest_empty_level_on_the_mesh_from_the_vacuum_eV": [-4.97, -4.11], "binding_within_the_cluster_lifted_off_and_frozen_eV": 5.61, "binding_of_that_frozen_cluster_to_the_slab_eV": 8.6, "distance_to_its_periodic_image_ang": 7.1, "atoms_from_its_middle_ang": ["Sb 0.37 -1.39 0.13", "Sb -2.27 -2.62 -0.12", "Sb -0.36 1.38 0.12", "Sb 2.25 2.64 -0.12"], "nearest_slab_atoms_ang": ["Si -1.82 -3.56 -2.50", "Si 1.82 3.61 -2.50", "Si -0.76 0.90 -2.42", "Si 0.78 -0.92 -2.42", "Si 3.40 1.86 -2.39", "Si -3.45 -1.86 -2.39"]}, "heaped": {"shape": "three-dimensional", "raised_atoms": 1, "distances_between_neighbours_ang": [2.85, 2.86, 2.86, 2.87], "each_atom's_nearest_in_the_slab_ang": ["Si 4.16", "Si 2.59", "Si 2.67, Si 2.68", "Si 2.60"], "heights_over_the_clean_slab's_highest_atom_but_H_ang": [3.35, 1.99, 1.6, 2.0], "largest_move_of_a_slab_atom_but_H_ang": 0.54, "atoms'_Hirshfeld_moments_muB": [0.0, 0.0, 0.0, 0.0], "moment_of_the_cell_muB": 0.0, "highest_filled_and_lowest_empty_level_on_the_mesh_from_the_vacuum_eV": [-5.05, -4.33], "binding_within_the_cluster_lifted_off_and_frozen_eV": 6.5, "binding_of_that_frozen_cluster_to_the_slab_eV": 6.96, "distance_to_its_periodic_image_ang": 7.1, "atoms_from_its_middle_ang": ["Sb -0.33 0.33 1.11", "Sb 2.14 -0.12 -0.24", "Sb -1.92 1.93 -0.63", "Sb 0.12 -2.15 -0.24"], "nearest_slab_atoms_ang": ["Si 1.57 0.98 -2.52", "Si -0.97 -1.64 -2.54", "Si -2.56 0.16 -2.52", "Si -0.16 2.64 -2.53", "Si -1.77 1.79 -4.00"]}}, "states_in_HSE06+D3(BJ)": {"flat": {"moment_of_the_cell_muB": 0.0, "highest_filled_and_lowest_empty_level_on_the_mesh_from_the_vacuum_eV": [-5.15, -3.92]}, "heaped": {"moment_of_the_cell_muB": 0.0, "highest_filled_and_lowest_empty_level_on_the_mesh_from_the_vacuum_eV": [-5.23, -4.15]}, "clean slab": {"band_edges_from_the_vacuum_on_a_2x2_mesh_through_Gamma_eV": [-5.52, -4.79]}, "D3's_part_of_heaped_less_flat_which_can_jump_with_coordination_eV": -0.11}, "lone_adatom": {"binding_against_the_free_atom_eV": {"r²SCAN+rVV10": 3.0, "PBEsol": 3.28, "rev-vdW-DF2": 2.97, "HSE06+D3(BJ)": 3.03}, "in_r²SCAN+rVV10": {"each_atom's_nearest_in_the_slab_ang": ["Si 2.57, Si 2.59"], "heights_over_the_clean_slab's_highest_atom_but_H_ang": [1.91], "largest_move_of_a_slab_atom_but_H_ang": 0.46, "bader_charge_e": 0.05, "atoms'_Hirshfeld_moments_muB": [0.8], "moment_of_the_cell_muB": 1.0, "highest_filled_and_lowest_empty_level_on_the_mesh_from_the_vacuum_eV": [-5.07, -4.55]}}, "free_atom's_unpaired_electrons": {"r²SCAN+rVV10": 3.0, "PBEsol": 3.0, "rev-vdW-DF2": 3.0, "HSE06+D3(BJ)": 3.0}, "clean_slab_in_r²SCAN+rVV10": {"band_edges_from_the_vacuum_on_a_2x2_mesh_through_Gamma_eV": [-5.36, -4.98]}, "other_runs": "Those of the lone adatom, the clean slab and the other references are in this pair's record of two atoms, and each smaller cluster's in its own.", "notes_on_the_results": {"doubts": ["The lone adatom is only metastable. A separate search found one that stretches or opens a bond of the surface, and is more strongly bound by 0.18 eV in PBEsol (5% of its binding).", "The program questioned the state or energy of the lone adatom in HSE06+D3(BJ) (dispersion_reference_change), the flat cluster in HSE06+D3(BJ) (dispersion_reference_change), the heaped cluster in HSE06+D3(BJ) (dispersion_reference_change) and the clean slab in HSE06+D3(BJ) (dispersion_reference_change)."]}, "run_times": ["relaxations with a learned potential, and not DFT, 5 runs (76 atoms): 1 to 13 s each on one shared H100.", "search for a cluster's structures on the learned potential PET-MAD-S v1.6.0 (76 atoms): 487 s on 8 vCPUs (AMD EPYC).", "search for a cluster's structures on the learned potential PET-OMat-S v1.0.0 (76 atoms): 292 s on 8 vCPUs (AMD EPYC).", "r²SCAN+rVV10 points of a first look at a cluster, in the DFT code, 8 runs (76 atoms): 55 to 89 s each on 8 vCPUs (AMD EPYC, AMD EPYC 9755).", "r²SCAN+rVV10 points of a first look at a cluster (first steps chosen on PET-OMat-S v1.0.0, corrected to them), in the DFT code, 5 runs (76 atoms): 75 to 109 s each on 8 vCPUs (AMD EPYC, AMD EPYC 9755).", "r²SCAN+rVV10 points that relax a cluster, in the DFT code (76 atoms): 17 s on 8 vCPUs (AMD EPYC).", "r²SCAN+rVV10 points that relax a cluster, with the search for lower states, in the DFT code, 2 runs (76 atoms): 147 to 228 s each on 16 vCPUs (AMD EPYC, Intel Xeon).", "PBEsol points that relax a cluster, with the search for lower states, in the DFT code, 2 runs (76 atoms): 86 to 91 s each on 16 vCPUs (Intel Xeon).", "rev-vdW-DF2 points that relax a cluster, with the search for lower states, in the DFT code, 2 runs (76 atoms): 72 to 77 s each on 16 vCPUs (AMD EPYC).", "HSE06+D3(BJ) single point of a cluster on its slab, with the search for lower states, in the DFT code, 2 runs (76 atoms): 28 to 30 s each on one H100.", "r²SCAN+rVV10 single points of a cluster lifted off its slab, with the search for lower states, in the DFT code, 2 runs (4 atoms): 92 to 211 s each on 8 vCPUs (AMD EPYC, Intel Xeon)."]}